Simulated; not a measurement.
{"reaction": "Ru(EtCp)(dmpd) + CH3OH → Ru(CH3O)(dmpd) + EtCpH", "what": "Protolysis in the gas: the CH3O of CH3OH takes the place of EtCp on Ru, and that leaves with its H.", "abbreviations": {"dmpd": "2,4-dimethylpentadienyl, C7H11", "EtCpH": "1-ethylcyclopentadiene, C7H10", "EtCp": "ethylcyclopentadienyl, C7H9"}, "about": "One reaction of two uncharged molecules in the gas. The first is a precursor for atomic layer or chemical vapour deposition, a fragment of one or the product of its earlier exchanges, and the other a co-reactant, etchant, by-product or radical that it may meet. Such reactions run where doses overlap, and are only analogues of those on a surface. The reaction was listed by rule, so the same pair may react faster in another way, and its molecules may never have been made. Each is taken as a monomer, though some, such as BH3 and many of Al's, dimerise. Formulas show which atoms are joined, and no multiple bonds.", "method": {"program": "PySCF 2.15.1, in Gaussian basis sets with density fitting. Elements beyond Kr have scalar-relativistic core potentials, and lighter ones no relativity.", "search": "The learned potential OrbMol-v2 searched each molecule's shapes, conformers and spins. It sought the path from random guesses with the bonds half made, and by drawing the free molecules together, and followed each saddle down on both sides. Isomers of one complex are taken to interconvert freely.", "structures": "The lowest few forms of each molecule and the lowest path's saddles were relaxed in ωB97X-D3(BJ), in def2-TZVP with def2-SVP on C and H. So were that path's intermediates, and the reactants' complex and the deepest one where the potential binds them by over 34 kJ/mol, in one whole spin. That functional also gave the harmonic vibrations (by finite differences), the dipoles, the Mayer bond orders and the Hirshfeld charges, whose free atoms are spherical, spin-restricted Hartree–Fock ones.", "energies": "Single points on those structures in def2-TZVPD, with no counterpoise correction. ωB97M-V is the main method, and each molecule has the spin that is lowest in it. Open shells are unrestricted, and so is a singlet saddle, pair's complex or molecule with a partly filled d shell, where ωB97X-D3(BJ) finds that lower. Those states were tested for stability only in that functional, from which the others start. The d⁰ molecules of Cr, Ru and Os were tested too, unless a doubt says otherwise, but are taken as open shells only where all four functionals prefer that by 8 kJ/mol or more, since exact exchange favours it. Other singlet molecules are restricted and untested. r²SCAN has no exact exchange, and usually puts barriers too low. Spin–orbit coupling is left out, but for the levels of free O, OH and halogen atoms, which are from separate first-order PBE0 runs in our DFT code.", "thermal_terms": "Ideal gases at 1 bar, of rigid rotors with unscaled harmonic vibrations, each in one conformer. The entropy of modes under about 100 cm⁻¹ is damped by Grimme's formula. All the methods share these terms.", "rates": "Transition-state theory from the free reactants over each saddle, with Eckart's tunnelling. That is in series with their meeting, as hard spheres 5 Å across, and with the products' parting, by detailed balance with such a meeting (or for a single product, with its falling apart at kT/h). They're forward rates, in the limit of high pressure, with any complex in a steady state. An error of 10 kJ/mol changes one eightfold at 300 °C. The shared entropies' error can be tenfold too, and isn't in the spread."}, "known_errors": ["Against measurements on small molecules, ωB97M-V missed three of our five marks. Its reaction enthalpies are off by 7 kJ/mol on average (8%) in 27 cases with no transition metal, which passed, and by 20 (24%) in 14 with one, which missed. Its 16 rates of abstraction are off threefold on average, which passed. Its 12 other rates are off twentyfold, and their changes between like cases by 106%, which missed. The worst are its only two of transition metals: Ti(NMe2)4 with NH3 is ten million times too slow, for no known reason, and Fe(CO)4 with H2, which changes spin, 20,000 times too fast. Its 20 activation energies are off by 7 kJ/mol (42%), which missed. In that order CCSD(T), which lacks that Ti case, is off by 6%, 16%, elevenfold, eightfold and 21%. Four more cases have no calculated rate. Nearly all the rates are of silanes and germanes, and none is of Mo, W, Ru, Rh or Ir, nor of an exchange between centres, a silylation, an addition to an oxo or a transfer of O.", "In 47 random cases with a rate, most of them small, a separate search from other random starts gave one over ten times higher in 1 (2%), by 300,000 times, and over ten times lower in 2.", "DFT refines only the potential's lowest saddle for a stage, unless that fails. "], "molecules": {"Ru(EtCp)(dmpd)": {"spin": "singlet", "reacting_bonds": ["Ru–C 2.18 Å, order 0.47; summed over that group's 5 donor atoms, 2.23"], "charges_e": ["Ru +0.34"], "dipole_D": 1.03, "symmetry_number": 1}, "CH3OH": {"spin": "singlet", "reacting_bonds": ["H–O 0.96 Å, order 0.98"], "dipole_D": 1.78, "symmetry_number": 1}, "Ru(CH3O)(dmpd)": {"spin": "singlet", "reacting_bonds": ["Ru–O 1.87 Å, order 0.77"], "charges_e": ["Ru +0.42"], "dipole_D": 1.68, "symmetry_number": 1}, "EtCpH": {"spin": "singlet", "reacting_bonds": ["H–C 1.11 Å, order 0.92"], "dipole_D": 0.76, "symmetry_number": 1}}, "reaction_enthalpy_at_298_K_kJ_mol": {"ωB97M-V": 218.4, "PW6B95-D3(BJ)": 212.0, "PBE0-D3(BJ)": 208.1, "r²SCAN-D4": 186.4, "range": "32.0 kJ/mol, 16% of their mean size", "signs": "agree"}, "of_which_zero_point_kJ_mol": -4.1, "reaction_entropy_at_298_K_J_mol_K": 39.9, "ωB97M-V_reaction_free_energy_at_1_bar_kJ_mol": {"100 °C": 203.9, "200 °C": 200.5, "300 °C": 197.3, "400 °C": 194.2}, "paths": [{"whole_spin": "singlet", "tries": 208, "path": "The lowest found. A lower one may exist.", "stages": [{"saddle_between": "the reactants' complex and the products' complex, by descents on the potential, whose saddle is like this one", "imaginary_mode_cm-1": "1148i", "enthalpy_over_the_free_reactants_at_298_K_kJ_mol": {"ωB97M-V": 167.6, "PW6B95-D3(BJ)": 166.0, "PBE0-D3(BJ)": 151.6, "r²SCAN-D4": 122.4, "range": "45.2 kJ/mol, 30% of their mean size", "signs": "agree"}, "of_which_zero_point_kJ_mol": -10.6, "entropy_at_298_K_J_mol_K": -167.2, "parting": ["Ru–C 2.25 Å, order 0.45; summed over that group's 5 donor atoms, 1.18", "H–O 1.29 Å, order 0.34"], "forming": ["Ru–O 2.04 Å, order 0.43", "H–C 1.31 Å, order 0.57"], "charge_on_the_first_reactants_atoms_e": 0.1, "structure_Å": "Ru 0.00 0.00 0.00; C 2.01 -0.42 -0.47; H 2.29 -1.47 -0.33; H 2.40 0.01 -1.40; C 1.96 0.49 0.64; C 2.57 1.87 0.52; H 3.64 1.82 0.79; H 2.50 2.23 -0.51; H 2.09 2.60 1.19; C 1.19 0.19 1.80; H 1.11 0.99 2.55; C 0.23 -0.86 1.90; C 0.15 -1.87 0.88; H -0.77 -2.47 0.91; H 1.02 -2.46 0.59; C -0.79 -0.82 3.02; H -0.50 -1.53 3.81; H -1.78 -1.11 2.64; H -0.87 0.18 3.47; C -0.07 3.66 -2.95; H 0.86 3.18 -2.62; H 0.08 4.03 -3.98; H -0.25 4.53 -2.31; C -1.24 2.68 -2.90; H -1.04 1.83 -3.58; H -2.16 3.15 -3.28; C -1.53 2.11 -1.54; C -2.51 1.07 -1.29; H -3.47 1.04 -1.82; C -2.39 0.76 0.14; H -3.08 0.12 0.70; C -1.42 1.60 0.71; H -1.24 1.76 1.77; C -0.83 2.38 -0.36; H -0.03 3.11 -0.24; C -0.74 -1.93 -2.22; H -1.08 -2.00 -3.27; H 0.27 -2.38 -2.16; H -1.42 -2.53 -1.59; O -0.70 -0.58 -1.82; H -1.78 0.12 -1.81"}], "lowest_complexes_found": [{"what": "the products' complex", "enthalpy_over_the_free_reactants_at_298_K_kJ_mol": {"ωB97M-V": 131.4, "PW6B95-D3(BJ)": 126.4, "PBE0-D3(BJ)": 127.2, "r²SCAN-D4": 97.4, "range": "34.0 kJ/mol, 28% of their mean size", "signs": "agree"}, "entropy_at_298_K_J_mol_K": -183.5, "parting": ["Ru–C 2.17 Å, order 0.53; summed over that group's 5 donor atoms, 2.12", "H–O 2.03 Å, order 0.00"], "forming": ["Ru–O 2.07 Å, order 0.62", "H–C 1.10 Å, order 0.92"], "charge_on_the_first_reactants_atoms_e": 0.29}]}], "rates": {"°C": [100, 200, 300, 400], "log10_rate_constant_cm3_per_molecule_and_s": {"ωB97M-V": [-38.8, -33.7, -30.3, -28.0], "PW6B95-D3(BJ)": [-38.5, -33.5, -30.2, -27.9], "PBE0-D3(BJ)": [-36.9, -31.9, -28.9, -26.7], "r²SCAN-D4": [-33.7, -28.8, -26.2, -24.5], "range": [5.1, 4.9, 4.1, 3.5]}, "ωB97M-V_log10_chance_per_collision": [-29.4, -24.3, -21.0, -18.7], "ωB97M-V_limited_at_300_°C_by": "a saddle", "ωB97M-V_tunnelling_factor_at_the_highest_saddle": [1.0, 1.0, 1.0, 1.0]}, "run_times": ["search over shapes, conformers and spins, with the learned potential OrbMol-v2 (35 atoms): 311 s on 16 vCPUs (AMD EPYC).", "ωB97X-D3(BJ) relaxations and vibrations, and single points in four functionals, in PySCF (35 atoms): 7,988 s on 16 vCPUs (AMD EPYC).", "search over shapes, conformers and spins, with the learned potential OrbMol-v2, 3 runs (6 to 24 atoms): 12 to 165 s each on 4 vCPUs (AMD EPYC).", "ωB97X-D3(BJ) relaxations and vibrations, and single points in four functionals, in PySCF, 2 runs (6 to 17 atoms): 31 to 633 s each on 4 vCPUs (AMD EPYC).", "ωB97X-D3(BJ) relaxations and vibrations, and single points in four functionals, in PySCF (24 atoms): 6,518 s on 8 vCPUs (AMD EPYC).", "search for a reaction's path, with the learned potential OrbMol-v2, 2 runs (41 atoms): 2,321 to 4,635 s each on 16 vCPUs (AMD EPYC).", "ωB97X-D3(BJ) saddle search and vibrations, and single points in four functionals, in PySCF (41 atoms): 8,866 s on 16 vCPUs (AMD EPYC).", "ωB97X-D3(BJ) relaxation of a complex, its vibrations, and single points in four functionals, in PySCF (41 atoms): 15,346 s on 16 vCPUs (AMD EPYC)."]}